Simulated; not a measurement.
{"reaction": "BHBr2 + AlH3 → BH2Br + AlH2Br", "what": "Exchange of ligands in the gas: Br on B changes places with H on the Al of AlH3.", "about": "One reaction of two uncharged molecules in the gas. The first is a precursor for atomic layer or chemical vapour deposition, a fragment of one or the product of its earlier exchanges, and the other a co-reactant, etchant, by-product or radical that it may meet. Such reactions run where doses overlap, and are only analogues of those on a surface. The reaction was listed by rule, so the same pair may react faster in another way, and its molecules may never have been made. Each is taken as a monomer, though some, such as BH3 and many of Al's, dimerise. Formulas show which atoms are joined, and no multiple bonds.", "method": {"program": "PySCF 2.15.1, in Gaussian basis sets with density fitting. Elements beyond Kr have scalar-relativistic core potentials, and lighter ones no relativity.", "search": "The learned potential OrbMol-v2 searched each molecule's shapes, conformers and spins. It sought the path from random guesses with the bonds half made, and by drawing the free molecules together, and followed each saddle down on both sides. Isomers of one complex are taken to interconvert freely.", "structures": "The lowest few forms of each molecule and the lowest path's saddles were relaxed in ωB97X-D3(BJ), in def2-TZVP with def2-SVP on C and H. So were that path's intermediates, and the reactants' complex and the deepest one where the potential binds them by over 34 kJ/mol, in one whole spin. That functional also gave the harmonic vibrations (by finite differences), the dipoles, the Mayer bond orders and the Hirshfeld charges, whose free atoms are spherical, spin-restricted Hartree–Fock ones.", "energies": "Single points on those structures in def2-TZVPD, with no counterpoise correction. ωB97M-V is the main method, and each molecule has the spin that is lowest in it. Open shells are unrestricted, and so is a singlet saddle, pair's complex or molecule with a partly filled d shell, where ωB97X-D3(BJ) finds that lower. Those states were tested for stability only in that functional, from which the others start. The d⁰ molecules of Cr, Ru and Os were tested too, unless a doubt says otherwise, but are taken as open shells only where all four functionals prefer that by 8 kJ/mol or more, since exact exchange favours it. Other singlet molecules are restricted and untested. r²SCAN has no exact exchange, and usually puts barriers too low. Spin–orbit coupling is left out, but for the levels of free O, OH and halogen atoms, which are from separate first-order PBE0 runs in our DFT code.", "CCSD(T)": "On restricted Hartree–Fock orbitals with a frozen core, in def2-TZVPP, plus MP2's change on going to def2-QZVPP. It isn't extrapolated to a complete basis. Transition metals' outer s and p shells, and the d shells of Ga to Br and In to I, are correlated in these valence bases with no counterpoise correction, which overbinds their saddles and complexes (by up to 26 kJ/mol, or 39%, in a few tests in MP2).", "thermal_terms": "Ideal gases at 1 bar, of rigid rotors with unscaled harmonic vibrations, each in one conformer. The entropy of modes under about 100 cm⁻¹ is damped by Grimme's formula. All the methods share these terms.", "rates": "Transition-state theory from the free reactants over each saddle, with Eckart's tunnelling. That is in series with their meeting, as hard spheres 5 Å across, and with the products' parting, by detailed balance with such a meeting (or for a single product, with its falling apart at kT/h). They're forward rates, in the limit of high pressure, with any complex in a steady state. An error of 10 kJ/mol changes one eightfold at 300 °C. The shared entropies' error can be tenfold too, and isn't in the spread."}, "known_errors": ["Against measurements on small molecules, ωB97M-V missed three of our five marks. Its reaction enthalpies are off by 7 kJ/mol on average (8%) in 27 cases with no transition metal, which passed, and by 20 (24%) in 14 with one, which missed. Its 16 rates of abstraction are off threefold on average, which passed. Its 12 other rates are off twentyfold, and their changes between like cases by 106%, which missed. The worst are its only two of transition metals: Ti(NMe2)4 with NH3 is ten million times too slow, for no known reason, and Fe(CO)4 with H2, which changes spin, 20,000 times too fast. Its 20 activation energies are off by 7 kJ/mol (42%), which missed. In that order CCSD(T), which lacks that Ti case, is off by 6%, 16%, elevenfold, eightfold and 21%. Four more cases have no calculated rate. Nearly all the rates are of silanes and germanes, and none is of Mo, W, Ru, Rh or Ir, nor of an exchange between centres, a silylation, an addition to an oxo or a transfer of O.", "In 47 random cases with a rate, most of them small, a separate search from other random starts gave one over ten times higher in 1 (2%), by 300,000 times, and over ten times lower in 2.", "DFT refines only the potential's lowest saddle for a stage, unless that fails. "], "molecules": {"BHBr2": {"spin": "singlet", "reacting_bonds": ["B–Br 1.89 Å, order 1.34"], "charges_e": ["B +0.12"], "dipole_D": 0.44, "symmetry_number": 2}, "AlH3": {"spin": "singlet", "reacting_bonds": ["Al–H 1.59 Å, order 0.95"], "charges_e": ["Al +0.49"], "dipole_D": 0.0, "symmetry_number": 6}, "BH2Br": {"spin": "singlet", "reacting_bonds": ["B–H 1.19 Å, order 0.98"], "charges_e": ["B +0.15"], "dipole_D": 0.66, "symmetry_number": 2}, "AlH2Br": {"spin": "singlet", "reacting_bonds": ["Al–Br 2.25 Å, order 1.18"], "charges_e": ["Al +0.49"], "dipole_D": 1.27, "symmetry_number": 2}}, "reaction_enthalpy_at_298_K_kJ_mol": {"ωB97M-V": -85.2, "PW6B95-D3(BJ)": -84.2, "PBE0-D3(BJ)": -82.2, "r²SCAN-D4": -83.9, "CCSD(T)": -85.4, "range": "3.2 kJ/mol, 4% of their mean size", "signs": "agree"}, "of_which_zero_point_kJ_mol": 6.5, "reaction_entropy_at_298_K_J_mol_K": 12.0, "ωB97M-V_reaction_free_energy_at_1_bar_kJ_mol": {"100 °C": -89.7, "200 °C": -90.9, "300 °C": -92.1, "400 °C": -93.3}, "paths": [{"whole_spin": "singlet", "tries": 64, "path": "The lowest found. A lower one may exist.", "stages": [{"no_barrier": "On the potential the free reactants can fall together into the products' complex with no barrier. ωB97X-D3(BJ) single points at 20 places on that approach, from +0 to -161 kJ/mol over those molecules in their lowest spins, show none over 4 kJ/mol, though one between two of them wouldn't show, and that functional and basis tend to bind more than ωB97M-V does."}], "lowest_complexes_found": [{"what": "the products' complex", "enthalpy_over_the_free_reactants_at_298_K_kJ_mol": {"ωB97M-V": -227.4, "PW6B95-D3(BJ)": -235.6, "PBE0-D3(BJ)": -238.3, "r²SCAN-D4": -238.8, "range": "11.4 kJ/mol, 5% of their mean size", "signs": "agree"}, "entropy_at_298_K_J_mol_K": -136.2, "parting": ["B–Br 3.87 Å, order 0.00", "Al–H 3.11 Å, order 0.00"], "forming": ["B–H 1.19 Å, order 0.99", "Al–Br 2.24 Å, order 1.19"], "other_bonds_between_the_two": ["B–Al 2.43 Å, order 0.22", "B–H 1.27 Å, order 0.56", "Br–Al 2.35 Å, order 0.79"], "charge_on_the_first_reactants_atoms_e": -0.18}, {"what": "the reactants' complex", "enthalpy_over_the_free_reactants_at_298_K_kJ_mol": {"ωB97M-V": -93.2, "PW6B95-D3(BJ)": -99.4, "PBE0-D3(BJ)": -107.9, "r²SCAN-D4": -103.8, "range": "14.7 kJ/mol, 15% of their mean size", "signs": "agree"}, "entropy_at_298_K_J_mol_K": -151.2, "parting": ["B–Br 1.95 Å, order 1.23", "Al–H 1.76 Å, order 0.40"], "forming": ["B–H 1.28 Å, order 0.55", "Al–Br 3.60 Å, order 0.04"], "other_bonds_between_the_two": ["B–Al 2.19 Å, order 0.40", "H–Al 1.76 Å, order 0.40"], "charge_on_the_first_reactants_atoms_e": -0.22}]}], "rates": {"no_saddle": "The methods enter only by the reaction's free energy, so their agreement says nothing of the rate's error.", "°C": [100, 200, 300, 400], "log10_rate_constant_cm3_per_molecule_and_s": {"hard spheres": [-9.4, -9.3, -9.3, -9.2]}, "ωB97M-V_log10_chance_per_collision": [0.0, 0.0, 0.0, 0.0], "ωB97M-V_limited_at_300_°C_by": "the reactants' meeting, so this is only a ceiling, and the need to line up can make the real rate far lower"}, "doubts": ["Some of these results are doubtful; see the notes after them."], "notes_on_the_results": {"doubts": ["At 100 °C and 1 bar a complex's free energy in ωB97M-V is 86 kJ/mol under both the free reactants' and the products'. So once collisions have cooled it the pair can be held there, and the products may come far more slowly than this rate, which counts only free reactants."]}, "run_times": ["search over shapes, conformers and spins, with the learned potential OrbMol-v2, 4 runs (4 atoms): 12 to 17 s each on 4 vCPUs (AMD EPYC, Intel Xeon).", "ωB97X-D3(BJ) relaxations and vibrations, and single points in four functionals, in PySCF, 4 runs (4 atoms): 15 to 90 s each on 4 vCPUs (AMD EPYC).", "search for a reaction's path, with the learned potential OrbMol-v2 (8 atoms): 140 s on 16 vCPUs (AMD EPYC).", "ωB97X-D3(BJ) single points along a path, in PySCF (8 atoms): 124 s on 8 vCPUs (AMD EPYC).", "ωB97X-D3(BJ) relaxation of a complex, its vibrations, and single points in four functionals, in PySCF, 2 runs (8 atoms): 190 to 208 s each on 8 vCPUs (AMD EPYC).", "CCSD(T) in a triple-zeta basis, and MP2 in that and a quadruple-zeta one, in PySCF (4 atoms): 49 s on 8 vCPUs (AMD EPYC).", "CCSD(T) in a triple-zeta basis, and MP2 in that and a quadruple-zeta one, in PySCF, 3 runs (4 atoms): 7 to 48 s each on 4 vCPUs (AMD EPYC)."]}